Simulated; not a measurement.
{"formula": "SbTeAt", "space_group": "P3m1", "property": "band gap", "method": {"name": "HSE06, without phonons or spin–orbit coupling, but for the values that name the coupling", "program": "dft", "known_error": "We have no test against measurement on compounds of Po or At, and in our tests on 56 of Tl, Pb or Bi, HSE06 without spin–orbit coupling missed the measured gap by 0.5 eV on average, and was usually too wide."}, "notes": ["HSE06's band edges were sought on its k-mesh, at points where the ground state's bands lie at or near their edges, and where its own levels pointed to a narrower gap. So a place that symmetry doesn't fix is usually taken from those bands, and is only rough.", "The change that spin–orbit coupling makes to the gap is from HSE06 made self-consistent with it.", "The gap with the coupling is the one to compare with measurement.", "In our tests on 16 gaps under 4 eV, HSE06 with the coupling was 0.2 eV narrower than measured on average, and it can be 1 eV narrower in an ionic crystal.", "Coordinates of k are in the reciprocal axes of the conventional cell.", "The remaining notes are on the crystal's structure and ground state.", "Nearly all the compounds of At from which the hull is built are copies of like elements' compounds, so a missing competing phase is likelier than usual.", "Spin–orbit coupling, left out unless a result names it, is strong in At. In our r²SCAN tests it raised four astatides' formation energies by 0.2 eV per At atom, lowered KAtF₄'s by as much, and narrowed the astatides' gaps by up to 0.9 eV.", "The ground state's two gaps alone don't show whether spin–orbit coupling has inverted the bands."], "caution": "Some of these results are doubtful; see the notes after them.", "structure": {"cell": {"a": 4.299, "c": 7.007}, "sites": [["Sb", "1a", 0, 0, 0], ["Te", "1b", "1/3", "2/3", 0.2365], ["At", "1c", "2/3", "1/3", 0.6934]], "relaxed_in": "r²SCAN+rVV10", "starting_structure": "a guess, made by putting other elements into another crystal's structure, with its cell estimated from like compounds, by learned potentials and a fit to DFT's volumes"}, "values": {"band_gap_eV": 1.0, "gap_type": "indirect", "valence_top_at": "near k = (0.03, 0.03, 0.5)", "conduction_bottom_at": "A", "least_direct_gap_eV": 1.04, "least_direct_gap_at": "A", "band_gap_with_spin_orbit_eV": 0.32, "gap_type_with_spin_orbit": "direct, or nearly so", "least_direct_gap_with_spin_orbit_eV": 0.32}, "ground_state": {"method": "r²SCAN+rVV10", "program": "dft", "energy_above_hull_meV_per_atom": 0, "band_gap_eV": 0.85, "band_gap_with_spin_orbit_eV": 0.24, "magnetic_order": "none"}, "notes_on_the_results": {"notes": ["At their nearest, the two edges' k-points lie 0.09 Å⁻¹ apart.", "In so narrow a gap the coupling may have inverted the bands, which this calculation doesn't check."]}, "run_times": {"this_property": ["HSE06 single point with band energies (3 atoms, 196 k-points, bands at 7 k-points): 84 s on 16 vCPUs (Intel Xeon).", "HSE06+SOC single point with band energies, 4 runs (3 atoms, 196 k-points): from 5.4 min (bands at 2 k-points) to 34 min (bands at 20 k-points) on 16 vCPUs (Intel Xeon), summing to 92 min.", "Together these used 25 vCPU-hours."]}}